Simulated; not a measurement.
{"formula": "Cm2SCl4", "space_group": "C2/c", "property": "magnetic ground state among collinear orders", "method": {"name": "r²SCAN", "program": "dft", "known_error": "On compounds of Ce, Yb and the actinides in our tests, it told rightly whether a magnet has a net moment or is an antiferromagnet in 29 of 41, and gave moments to 30 of 43 that have no magnetic order."}, "notes": ["The moments are spins alone, and a site's is that within a sphere whose radius is about 0.4 of its atom's shortest bond.", "The values with spin–orbit coupling rest on a further run, with no atom moved and the spins started along c. All the others leave it out.", "Nearly all the compounds of Cm from which the hull is built are copies of like elements' compounds, so a missing competing phase is likelier than usual.", "The gap of a halide in r²SCAN is typically 25 to 35% too narrow, by our tests.", "With spin–orbit coupling a gap in r²SCAN is usually too narrow, so it needn't be nearer the real one than the gap without."], "caution": "Some of these results are doubtful; see the notes after them.", "values": {"magnetic_order": "antiferromagnetic", "kind_of_order_is_decided_in_this_method": true, "net_moment_μB_per_formula_unit": 0.0, "site_moments_μB": {"Cm": [6.72, -6.72]}, "with_spin_orbit": {"sizes_of_spin_moments_μB": {"Cm": 6.55}}, "without_it_on_the_same_k_points": {"sizes_of_spin_moments_μB": {"Cm": 6.72}}, "list_of_orders": [{"order": "spins opposed in all of the Cm–Cm pairs at 4.25 Å, all at 4.36 Å, none at 4.69 Å, none at 5.17 Å, all at 5.27 Å and none at 5.71 Å", "energy_meV_per_magnetic_atom": -3.0}, {"order": "the ground state's order (spins opposed in all of the Cm–Cm pairs at 4.25 Å, all at 4.36 Å, all at 4.69 Å, none at 5.17 Å, all at 5.27 Å and all at 5.71 Å)", "energy_meV_per_magnetic_atom": -3.0}, {"order": "spins opposed in all of the Cm–Cm pairs at 4.25 Å, none at 4.36 Å, half at 4.69 Å, none at 5.17 Å, none at 5.27 Å and half at 5.71 Å", "energy_meV_per_magnetic_atom": -2.8}, {"order": "spins opposed in all of the Cm–Cm pairs at 4.25 Å, none at 4.36 Å, all at 4.69 Å, all at 5.17 Å, none at 5.27 Å and none at 5.71 Å", "energy_meV_per_magnetic_atom": -2.7}, {"order": "parallel spins", "energy_meV_per_magnetic_atom": 0}]}, "structure": {"cell": {"a": 15.327, "b": 6.451, "c": 7.043, "beta": 98.03}, "sites": [["Cm", "8f", 0.1071, 0.2068, 0.0769], ["S", "4e", 0, 0.9356, 0.25], ["Cl", "8f", 0.0885, 0.3952, 0.4246], ["Cl", "8f", 0.2203, 0.0789, 0.8201]], "relaxed_in": "r²SCAN", "starting_structure": "a guess, made by putting other elements into another crystal's structure, with its cell estimated from like compounds, by learned potentials and a fit to DFT's volumes"}, "ground_state": {"method": "r²SCAN", "program": "dft", "energy_above_hull_meV_per_atom": 4}, "notes_on_the_results": {"notes": ["By their coarse meshes of k-points, the list's energies can be several meV off.", "Spins are opposed in all of the Cm–Cm pairs at 4.25 Å and in all at 4.36 Å. The spins form alternating (100) layers, 3.2 to 4.3 Å apart. The pairs that S or Cl bridges at over 140° are Cm–S–Cm at 5.27 Å (142°), all opposed; and Cm–Cl–Cm at 5.71 Å (150°), all opposed.", "This is the lowest state found from 12 collinear starts. The list's distances and energies, per Cm, are from rougher runs with fewer k-points, on the structure relaxed from parallel spins. With the full k-points, and relaxed only where that promised a gain, this state lies 3.0 meV per Cm below parallel spins. Relaxing this order promised next to no gain, so its structure is the one to which the parallel start relaxed. The order that is lowest in the list has no final run to set against this one, so the pattern of the opposed spins is in doubt. The list leaves out further states, from −2.7 up."]}}